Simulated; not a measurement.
{"formula": "TiTaIn2", "space_group": "P4/mmm", "property": "Bader charges", "method": {"name": "r²SCAN, with Bader's analysis of the density", "program": "our DFT code", "known_error": "In our tests on over 100 crystals, our DFT code's and VASP's mean charges of an element differed by 0.01 e in the median, and by about 0.3 e at most, in perchlorates, where our DFT code's match a calculation with all the electrons."}, "notes": ["A Bader charge is not an oxidation state: in a salt it's usually smaller, and in an alloy it also counts how the atoms share the space.", "Our own script averages the atoms' charges, and gives any maximum of the density on a bond between two like atoms of a non-metal or metalloid to those atoms.", "Electrons between the atoms, as in an electride, count as an atom's unless the density has a maximum there.", "The values leave out spin–orbit coupling."], "caution": "The crystal's structure or ground state is in some doubt; see the notes after the results.", "structure": {"cell": {"a": 2.949, "c": 8.836}, "sites": [["Ti", "1a", 0, 0, 0], ["Ta", "1b", 0, 0, 0.5], ["In", "2h", 0.5, 0.5, 0.2476]], "relaxed_in": "r²SCAN", "starting_structure": "a guess, made by putting other elements into a known structure and scaling its cell"}, "values": {"mean_charges_e": {"Ti": 0.82, "Ta": 0.35, "In": -0.58}, "mean_basin_volumes_Å3": {"Ti": 14.1, "Ta": 18.9, "In": 22.0}}, "ground_state": {"method": "r²SCAN", "program": "our DFT code", "energy_above_hull_meV_per_atom": 126, "magnetic_order": "antiferromagnetic"}, "notes_on_the_results": {"notes": ["The remaining notes are on the crystal's structure and ground state.", "Only some starts reach its moments, and DFT often gives such a metal moments that the real one lacks, so this one's may not be real."]}, "run_times": {"this_property": ["Our DFT code, r²SCAN single point with Bader charges (8 atoms, 1,440 k-points, spin-polarised): 37 s on 16 vCPUs (AMD EPYC)."]}}